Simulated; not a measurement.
{"formula": "Ti11Sb5", "space_group": "I422", "property": "magnetic ground state among collinear orders", "method": {"name": "r²SCAN", "program": "dft", "known_error": "On metals with no moment on V to Ni or in an f shell in our tests, it told rightly whether a magnet has a net moment or is an antiferromagnet in 4 of 7, gave moments to 7 of 18 that have no magnetic order, and made weak magnets' moments several times too large. Its competing phases and elements may have used any of our builds. Put on one zero, their energies agreed within 0.13 meV per atom in nine of ten, but about one magnetic run in fifty ended in another state."}, "notes": ["The values leave out spin–orbit coupling."], "structure": {"cell": {"a": 10.51, "c": 5.332}, "sites": [["Ti", "2a", 0, 0, 0], ["Ti", "4c", 0, 0.5, 0], ["Ti", "16k", 0.0771, 0.2225, 0.7654], ["Sb", "2b", 0, 0, 0.5], ["Sb", "8j", 0.3372, 0.8372, 0.25]], "relaxed_in": "r²SCAN", "starting_structure": "a guess, made by putting other elements into another crystal's structure, and relaxing or resizing it with learned potentials"}, "values": {"magnetic_order": "none", "kind_of_order_is_decided_in_this_method": true, "net_moment_μB_per_formula_unit": 0.0}, "ground_state": {"method": "r²SCAN", "program": "dft", "energy_above_hull_meV_per_atom": 20}, "notes_on_the_results": {"notes": ["No lower state came from starting with parallel or opposed spins."]}}